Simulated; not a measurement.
{"property": "local vibrational modes of a defect", "host": "monoclinic HfO₂", "formula": "HfO2", "defect": "C on a site of O paired with N on a site of O", "symbol": "C_O–N_O", "charge": "+1", "space_group_of_the_host": "P2_1/c", "series": ["Local modes of C on a site of O paired with another defect, in monoclinic HfO₂", "Local modes of C_O–N_O in monoclinic HfO₂, by charge", "Local modes of C_O–N_O(+1) across hosts"], "method": "Every value is calculated by DFT, and not measured, in the plane-wave PAW program VASP 6.6.1, and is in the meta-GGA r²SCAN unless it's under another method's name. The cell has 96 sites, on the lattice of r²SCAN in our DFT code, with one mean-value k-point, a cutoff of 500 eV and the PAW files C_GW_new, Hf_sv_GW, N_GW_new and O_GW_new. Its charge has a uniform background, and its forces no correction for that. Each run began with a rough one in PBEsol, from neutral atoms, whose mismatch in charge can set off a BRMIX warning there. The form and spin that it starts from were the lowest at this charge in HSE06, in a search of many sites, shapes and spins in our DFT code, on an earlier build, in which this charge is stable for some Fermi levels. That leaves out states whose carrier spreads into the host's bands. Such a search misses a lower form in about 4% of cases. r²SCAN relaxed that start, and moved each light atom (N#2 and C#1) by ±0.02 Å along three axes. The other force constants began as the perfect supercell's in r²SCAN, with guessed springs for new bonds. Those that a local mode needs were then calculated, by further moves along it, until at least 95% of it lay along calculated moves. That analysis is by our own code. To compare methods, the screened hybrid HSE06 and the GGAs PBEsol and RPBE were each set to relax the defect in that cell, and to move it there along the highest of those modes, up to three (only the highest of a degenerate set), allowing for a small change in their shape. All keep that one lattice. Each method's own would change its values. There is no dispersion term, spin–orbit coupling, temperature or zero-point expansion of the lattice.", "lab_check": "For modes of heavier atoms, r²SCAN passed a check against 45 measured lines in semiconductors, with none in an oxide. It found no mode for one. Its harmonic values of the rest were 2.0% off on average and 9% at worst, and its changes between defects in one host were 8% off, with the right sign in 269 of the 270 that were over 3%. HSE06 was about 2% off, and PBEsol and RPBE 3 to 4% too low. Over both H and heavier atoms, 45 isotope shifts were 4.6% off. Most of the measured lines were read in abstracts, reviews and tables, and no mode in a gap of the host's bands was among them.", "known_error": "In 95 defects in oxides, nitrides and other crystals with wide gaps, a cell of about twice this size changed local modes by 0.5% on average and 2.6% at most, but for one that relaxed otherwise. A 2×2×2 k-mesh changed those of about 120 defects by 0.2% on average and 3% at most. Harder PAW files at 950 eV changed 115 defects' modes by 0.5% on average and 7% at most. Moving every atom changed three defects' by at most 0.2%. A mode near a band's edge can count as local in one cell and not in another, and one can be missed if it's weakly localised, above all in a gap, or if it lies mostly on a displaced neighbour. Under 1,000 cm⁻¹ HSE06's values, which come from its forces, are now and then rough. ", "definitions": "A local mode here lies outside the perfect crystal's phonon bands (over 1% above their top, or in a gap and 2.5% clear of them), and has at least 30% of its kinetic energy on the light atoms and their neighbours. The defect's other atoms may have modes of their own, which are given apart, and only where they were calculated and lie over 2% above the bands. The point group is that of the atoms within about 3 Å of the defect, to 0.05 Å. Modes that it makes degenerate are given as one, at their mean, since the cell's shape and its k-points can split them, and can lower the point group too. Wavenumbers are harmonic unless they're called anharmonic, and are for each element's commonest isotope. Whether a mode shows in infrared absorption or Raman scattering isn't calculated. A light atom's force constants and own wavenumbers are with every other atom held, along its three principal axes, and aren't lines of a spectrum. Its quartiles are those of the wavenumbers among which its kinetic energy along that axis is shared once all atoms move. Inside the host's bands these are rough, since they rest mostly on the perfect crystal's force constants, and are no sharp lines. A small v is a vacancy.", "structure_in_r²SCAN": {"shape": "One C lies between the sites, with 1 N at 1.29 Å, 4 Hf at 2.31 to 2.85 Å and 6 O at 2.55 to 2.96 Å. One N lies 0.78 Å from a 3-fold site of O, with 1 C at 1.29 Å, 3 Hf at 2.12 to 2.63 Å and 4 O at 2.66 to 2.74 Å. A 3-fold site of O is empty, 1.11 Å from the C and 2.17 Å from the N. Those two atoms are 1.29 Å apart.", "point_group": "C1", "atoms_Å": {"C#1": "0.000 0.000 0.000", "N#2": "-0.463 1.184 -0.222", "Hf#3": "-2.233 0.276 0.522", "Hf#4": "0.976 2.950 0.048", "Hf#5": "0.873 -2.150 -0.025", "Hf#6": "-1.622 2.503 -2.184", "Hf#7": "0.435 -0.014 2.767"}, "largest_force_left_eV/Å": 0.008}, "electrons_in_r²SCAN": {"net_spin_μB": 0, "least_gap_within_one_spin_at_the_k_point_eV": 1.34, "energies_of_other_net_spins_above_it_unrelaxed_eV": {"2 μB": 0.82}}, "top_of_the_host's_phonon_bands_in_r²SCAN": "820 cm⁻¹, from the force constants of a perfect cell of 144 sites. Those lack the long-range field of the longest longitudinal optical waves, which may lie higher, or in a gap. Without that field a gap among the optical bands can also close, and a mode in it then isn't listed.", "local_modes": [{"r²SCAN_wavenumber_cm⁻¹": 1465, "degeneracy": 1, "lies": "79% above the host's phonon bands", "motion": "It mainly stretches N#2–C#1.", "shares_of_its_kinetic_energy": {"C#1": 0.57, "N#2": 0.43}, "moves_for_a_longest_of_1": {"C#1": "0.40 -0.90 0.15", "N#2": "-0.24 0.75 -0.16"}, "changes_of_bonds_with_those_moves": {"C#1–N#2": 1.8, "N#2–Hf#3": 0.18, "N#2–Hf#4": -0.41, "N#2–Hf#6": -0.59, "C#1–Hf#3": 0.47, "C#1–Hf#5": -0.99, "C#1–Hf#7": -0.22}, "isotopes_in_r²SCAN": [{"change": "¹⁵N in place of ¹⁴N at N#2", "wavenumber_cm⁻¹": 1444, "shift_cm⁻¹": -20.9}, {"change": "¹³C in place of ¹²C at C#1", "wavenumber_cm⁻¹": 1432, "shift_cm⁻¹": -32.5}], "by_method_cm⁻¹": {"r²SCAN": 1465, "HSE06": 1513, "PBEsol": 1460, "RPBE": 1442}, "methods'_range_as_%_of_their_mean": 4.8}], "light_atoms_in_r²SCAN": [{"atom": "N#2", "neighbours_Å": {"C#1": 1.29, "Hf#3": 2.125, "Hf#4": 2.294, "Hf#6": 2.634}, "principal_axes": [{"axis": "-0.25 0.95 -0.20", "force_constant_eV/Å²": 51.1, "own_wavenumber_cm⁻¹": 996, "quartiles_cm⁻¹": [320, 520, 1460]}, {"axis": "0.95 0.20 -0.24", "force_constant_eV/Å²": 17.0, "own_wavenumber_cm⁻¹": 575, "quartiles_cm⁻¹": [540, 590, 640]}, {"axis": "0.19 0.25 0.95", "force_constant_eV/Å²": 8.07, "own_wavenumber_cm⁻¹": 396, "quartiles_cm⁻¹": [280, 390, 470]}]}, {"atom": "C#1", "neighbours_Å": {"N#2": 1.29, "Hf#3": 2.31, "Hf#5": 2.32, "Hf#7": 2.801}, "principal_axes": [{"axis": "-0.43 0.89 -0.14", "force_constant_eV/Å²": 56.6, "own_wavenumber_cm⁻¹": 1133, "quartiles_cm⁻¹": [340, 1460, 1460]}, {"axis": "0.89 0.39 -0.23", "force_constant_eV/Å²": 10.2, "own_wavenumber_cm⁻¹": 481, "quartiles_cm⁻¹": [390, 460, 540]}, {"axis": "0.15 0.22 0.96", "force_constant_eV/Å²": 8.74, "own_wavenumber_cm⁻¹": 445, "quartiles_cm⁻¹": [350, 460, 510]}]}], "bonds_by_method_Å": {"C#1–N#2": {"r²SCAN": 1.29, "HSE06": 1.285, "PBEsol": 1.293, "RPBE": 1.3}}, "host_crystal": {"primitive_cell_Å": ["5.1136 0.0000 -0.0068", "0.0000 5.1816 0.0000", "-0.8647 0.0000 5.2237"], "supercell_matrices": {"96 sites": [[0, 0, -2], [2, 0, 1], [-1, -2, 0]]}}, "run_times": ["r²SCAN relaxation, force constants and local modes, in VASP, in the small cell (96 atoms): 914 s on 32 vCPUs (AMD EPYC).", "HSE06 relaxation and displacements, in VASP, in the small cell (96 atoms): 3,464 s on 32 vCPUs (Intel Xeon).", "PBEsol relaxation and displacements, in VASP, in the small cell (96 atoms): 677 s on 16 vCPUs (AMD EPYC).", "RPBE relaxation and displacements, in VASP, in the small cell (96 atoms): 1,221 s on 16 vCPUs (AMD EPYC).", "r²SCAN single point at another spin, in VASP, in the small cell (96 atoms): 155 s on 32 vCPUs (AMD EPYC)."]}